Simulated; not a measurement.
{"material": "P4/mbm Ta₃B₂(111) on Pnma BaCO₃(100)", "family": "metals on semiconductors and insulators", "design": {"substrate": "BaCO3", "film": "Ta3B2", "fit": 1}, "method": "One abrupt interface between two stoichiometric slabs in vacuum, at 0 K, with the film strained to the substrate. Indices are on the axes of each space group's standard setting. Each crystal was relaxed beforehand in r²SCAN+rVV10 in VASP. The learned potential PET-MAD ranked its faces and endings, and with D3 chose the arrangement, and but for magnetic metals and some other magnets set the film's thinning and inner displacements and each slab's far face, which DFT holds as they are. r²SCAN+rVV10 in our DFT code (PAW, 480 eV, dipole correction) relaxed up to 6 Å on each side of the interface, and the same atoms of each slab alone, for up to three pairs of endings. The values are those of the pair with the highest work of separation less the cost of its two cuts, which is the potential's less what the bare slabs gain in DFT. Band edges are those of the unstrained bulk crystals in HSE06, plus any spin–orbit shift from r²SCAN in VASP, lined up by the atoms' potentials in each slab's middle, and followed to the interface along any field there.", "check_against_measurements": {"summary": "The barriers were compared with published measurements on 249 pairs, whatever face was measured and with a pair's two barriers related by its measured gap, and were 0.45 eV off for electrons and 0.53 for holes (root mean square), with the largest misses on wide gaps. Their differences between two substrates under one metal beat predicting none, though for electrons only narrowly without the gaps of over 5 eV, but those between two metals on one substrate didn't: they were 0.44 eV off against 0.38, though 70% of those measured at 0.2 eV or more had the right sign. The works were compared with those of 62 pairs, mostly from liquid drops on ceramics or glass and then raised by 28% (the median by which the solid metals' calculated surface energies exceed their liquids' measured surface tensions), and were 0.76 J/m² too high on average, most of all on nitrides, SiC and diamond, and their differences were worse than predicting none (1.04 against 0.54 J/m²). The dipole is unchecked. Where two metals' barriers were calculated to differ by 0.65 eV or more, the measured difference was typically a third of that, so a ranking of metals is the calculation's, and may not hold in real contacts. The 25 electron barriers that were calculated at 0.6 eV or less, with 1.5 eV or more for holes, were 0.5 eV too low on average. About a fifth of the library was added after this comparison: most of its magnets, ordered alloys and semimetals, every crystal of over 24 atoms, and those with Pr, Nd or a noble gas. Eleven electron barriers with those metals, seven of them Cr's, were then 0.77 eV off, or 0.43 without Cr on BN, which was 2.2 eV too low. Three more were stopped unfinished.", "properties": {"electron barrier": {"bar": "missed, with an error in a change of substrate of 0.63 eV, against a bar of 0.40 and 1.31 for predicting no change", "least_change_taken_as_resolved": "0.65 eV"}, "hole barrier": {"bar": "missed, with an error in a change of substrate of 0.80 eV, against a bar of 0.40 and 1.71 for predicting no change", "least_change_taken_as_resolved": "0.8 eV"}}, "failed": {"a barrier's change between two metals on one substrate": "an error of 0.44 eV, against a bar of 0.40 and 0.38 for predicting no change", "work of separation": "an error in a change of 1.04 J/m², against a bar of 0.45 and 0.54 for predicting no change"}}, "known_limit": "Against measurements of liquid metals on crystals with a gap, this method's works of separation did worse than predicting no change. They are those of ideal, clean faces, and can be many times the measured ones, above all on diamond, SiC and nitrides.", "warnings": ["Nothing tests how far the two crystals would react in time, or whether this interface could be grown. Other faces, endings or oxygen contents can give very different values."], "substrate": {"formula": "BaCO3", "space_group": "Pnma", "lattice_lengths_A": [6.271, 5.323, 8.919], "face": "(100)", "cells_in_the_ending": 1, "outer_planes_before_relaxing": "CO₃, Ba₂ at 1.0 Å, CO₃ at 2.1 Å", "on_the_relaxed_bare_face": "each element's outermost atom lies at a depth of 0.0 Å for C, 0.0 Å for O and 0.9 Å for Ba", "hse06_gap_eV": 6.26, "r2scan_rvv10_gap_without_spin_orbit_coupling_eV": 4.91, "spin_orbit_coupling_included": true, "bare_ionisation_energy_eV": 6.85, "bare_electron_affinity_eV": 0.58}, "film": {"formula": "Ta3B2", "space_group": "P4/mbm", "lattice_lengths_A": [6.169, 6.169, 3.28], "face": "(111)", "cells_in_the_ending": 1, "outer_planes_before_relaxing": "TaB, Ta₄ at 0.9 Å, TaB at 1.8 Å, B₂ at 2.2 Å", "on_the_relaxed_bare_face": "each element's outermost atom lies at a depth of 0.0 Å for Ta and 0.1 Å for B", "note": "The lattice lengths are the unstrained crystal's, and the bare levels the strained film's.", "bare_work_function_eV": 4.33}, "fit": "2 cells of Ta₃B₂(111) on 2 of BaCO₃(100), with [1-10] along [001], in 94.9 Å² and 220 atoms; the film is strained by +2.2% and −2.5% in the plane and +0.0% along its normal", "values": {"electron_barrier_eV": 2.4, "hole_barrier_eV": 3.86, "work_of_separation_J_per_m2": 1.29, "shortest_distance_across_A": 2.04, "interface_dipole_eV": 1.35}, "standard_errors": {"work_of_separation_J_per_m2": 0.01, "electron_barrier_eV": 0.04, "hole_barrier_eV": 0.04, "interface_dipole_eV": 0.02, "shortest_distance_across_A": 0.02}, "definitions": {"electron_barrier_eV": "The substrate's conduction edge less the Fermi level.", "hole_barrier_eV": "The Fermi level less the substrate's valence edge.", "work_of_separation_J_per_m2": "The energy to part the interface into two relaxed slabs, with the film still strained.", "shortest_distance_across_A": "The shortest distance between an atom of the substrate and one of the film.", "interface_dipole_eV": "How far joining raises the film's levels against the substrate's, from where a common vacuum level puts them.", "standard_errors": "Rough allowances for tied endings, a field in a slab, charge in r²SCAN's bands or a semimetal's gap on the k-mesh. They aren't statistical, and leave out the method's own error."}, "search": ["the learned potential PET-MAD, with D3's dispersion, relaxed 30 placings of 3 pairs of endings, and has a work of separation of 1.20 J/m² for this one", "BaCO₃ ends, before relaxing and in one cell of its face, in CO₃, Ba₂ at 1.0 Å, CO₃ at 2.1 Å", "Ta₃B₂ ends, before relaxing and in one cell of its face, in TaB, Ta₄ at 0.9 Å, TaB at 1.8 Å, B₂ at 2.2 Å"], "other_endings": ["in the same DFT with Ta₃B₂ ending in B, Ta₄ at 0.7 Å, TaB at 1.6 Å, B₂ at 2.1 Å, which ranks 0.12 J/m² behind: electron barrier 2.48 eV, hole barrier 3.79 eV, dipole +1.39 eV and work of separation 1.27 J/m², with a bare work function of 4.45 eV for Ta₃B₂ and Ta–O nearest across (its joined cell's furthest atom, of O, moved 0.66 Å)", "in the same DFT with Ta₃B₂ ending in B₂, TaB at 0.5 Å, Ta₄ at 1.3 Å, TaB at 2.1 Å, which ranks 0.32 J/m² behind: electron barrier 2.46 eV, hole barrier 3.81 eV, dipole +1.97 eV and work of separation 0.97 J/m², with a bare work function of 5.01 eV for Ta₃B₂ and Ta–O nearest across (its joined cell's furthest atom, of O, moved 1.42 Å; less sure, for a rearranged joined cell)", "another pair of endings ties with the first, in this ranking or in the potential's alone, so its values could have come first"], "bonding": "shortest distance across 2.04 Å (Ta–O, the film's atom first); contacts within 1.17 times their covalent radii and 0.7 Å of both atoms' shortest: Ta–O 6.3 per nm² at 2.04–2.26 Å, Ta–C 5.3 per nm² at 2.33–2.54 Å, B–Ba 1.1 per nm² at 3.07 Å, Ta–Ba 2.1 per nm² at 3.87–3.88 Å", "structure": {"cell_A": [[0.0, 8.919, 0.0], [-10.646, 0.0, 0.0], [0.0, 0.0, 46.08]], "symbols": "O O C O Ba Ba O C O O O O C O Ba Ba O C O O C O O O Ba Ba O C O O O O C O Ba Ba O C O O O O C O Ba Ba O C O O C O O O Ba Ba O C O O O O C O Ba Ba O C O O O O C O Ba Ba O C O O C O O O Ba Ba O C O O O O C O Ba Ba O C O O O O C O Ba Ba O C O O C O O O Ba Ba O C O O B B Ta B Ta Ta Ta Ta B Ta B B Ta B Ta Ta Ta Ta B Ta B B Ta B Ta Ta Ta Ta B Ta B B Ta B Ta Ta Ta Ta B Ta B B Ta B Ta Ta Ta Ta B Ta B B Ta B Ta Ta Ta Ta B Ta B B Ta B Ta Ta Ta Ta B Ta B B Ta B Ta Ta Ta Ta B Ta B B Ta B Ta Ta Ta Ta B Ta B B Ta B Ta Ta Ta Ta B Ta", "substrate_atoms": 120, "positions_from_the_learned_potential_A": [[-5.1, 1.58, 7.12], [-2.88, 1.58, 7.15], [-3.99, 2.24, 7.1], [-3.99, 3.52, 7.12], [-4.0, 8.27, 8.07], [-1.33, 3.58, 7.97], [-1.33, 8.02, 8.96], [-1.33, 6.72, 8.96], [-0.22, 6.09, 8.95], [-2.45, 6.09, 8.94], [-5.11, 2.82, 10.16], [-2.87, 2.82, 10.16], [-3.99, 2.18, 10.15], [-3.99, 0.89, 10.2], [-3.99, 5.2, 11.08], [-1.33, 0.74, 11.18], [-1.33, 5.34, 12.13], [-1.33, 6.64, 12.18], [-0.21, 7.28, 12.18], [-2.45, 7.28, 12.18], [-3.99, 2.28, 13.24], [-5.11, 1.63, 13.24], [-2.87, 1.63, 13.24], [-3.99, 3.58, 13.29], [-3.99, 8.17, 14.25], [-1.33, 3.71, 14.3], [-1.33, 8.04, 15.27], [-1.33, 6.74, 15.32], [-0.21, 6.09, 15.32], [-2.45, 6.09, 15.32], [-5.11, 2.82, 16.37], [-2.87, 2.82, 16.37], [-3.99, 2.18, 16.38], [-3.99, 0.88, 16.42], [-3.99, 5.21, 17.39], [-1.33, 0.75, 17.44], [-1.33, 5.34, 18.4], [-1.33, 6.64, 18.45], [-0.21, 7.28, 18.45], [-2.45, 7.28, 18.45], [-5.11, 1.63, 19.51], [-2.87, 1.63, 19.51], [-3.99, 2.28, 19.51], [-3.99, 3.57, 19.58], [-3.96, 8.17, 20.49], [-1.35, 3.71, 20.55], [-1.35, 8.02, 21.73], [-1.34, 6.74, 21.73], [-0.22, 6.1, 21.65], [-2.46, 6.08, 21.74], [-3.95, 2.2, 22.74], [-5.05, 2.89, 22.69], [-2.82, 2.81, 22.82], [-3.99, 0.91, 22.76], [-3.9, 5.16, 23.81], [-1.3, 0.65, 23.9], [-1.08, 5.15, 24.7], [-1.16, 6.41, 25.36], [-0.08, 7.2, 25.13], [-2.38, 7.04, 25.14], [-10.42, 1.58, 7.12], [-8.2, 1.58, 7.15], [-9.31, 2.24, 7.1], [-9.31, 3.52, 7.12], [-9.32, 8.27, 8.07], [-6.65, 3.58, 7.97], [-6.66, 8.02, 8.96], [-6.66, 6.72, 8.96], [-5.54, 6.09, 8.95], [-7.77, 6.09, 8.94], [-10.43, 2.82, 10.16], [-8.2, 2.82, 10.16], [-9.31, 2.18, 10.15], [-9.31, 0.89, 10.2], [-9.31, 5.2, 11.08], [-6.65, 0.74, 11.18], [-6.65, 5.34, 12.13], [-6.65, 6.64, 12.18], [-5.53, 7.28, 12.18], [-7.77, 7.28, 12.18], [-9.31, 2.28, 13.24], [-10.44, 1.63, 13.24], [-8.19, 1.63, 13.24], [-9.31, 3.58, 13.29], [-9.31, 8.17, 14.25], [-6.65, 3.71, 14.3], [-6.65, 8.04, 15.27], [-6.65, 6.74, 15.32], [-5.53, 6.09, 15.32], [-7.77, 6.09, 15.32], [-10.44, 2.82, 16.37], [-8.19, 2.82, 16.37], [-9.31, 2.18, 16.38], [-9.31, 0.88, 16.42], [-9.31, 5.21, 17.39], [-6.65, 0.75, 17.44], [-6.65, 5.34, 18.4], [-6.65, 6.64, 18.45], [-5.53, 7.28, 18.45], [-7.77, 7.28, 18.45], [-10.44, 1.63, 19.51], [-8.19, 1.63, 19.51], [-9.31, 2.28, 19.51], [-9.32, 3.57, 19.59], [-9.35, 8.17, 20.44], [-6.64, 3.74, 20.47], [-6.64, 8.01, 21.36], [-6.66, 6.73, 21.57], [-5.57, 6.11, 21.85], [-7.76, 6.08, 21.44], [-9.43, 2.23, 22.67], [-10.54, 2.85, 22.79], [-8.32, 2.91, 22.59], [-9.39, 0.95, 22.69], [-9.29, 5.24, 23.56], [-6.75, 0.89, 23.26], [-6.6, 5.96, 25.53], [-6.72, 7.08, 24.82], [-5.74, 7.96, 24.94], [-7.62, 7.24, 23.98], [-8.45, 3.53, 38.98], [-8.45, 5.23, 38.98], [-6.39, 4.38, 38.7], [-9.36, 8.84, 38.5], [-10.22, 6.54, 38.05], [-4.9, 6.68, 38.05], [-7.62, 1.55, 37.93], [-7.62, 7.21, 37.92], [-5.95, 8.84, 37.16], [-8.85, 4.38, 36.86], [-6.61, 3.38, 36.6], [-6.61, 5.37, 36.6], [-9.79, 8.83, 36.18], [-7.38, 8.84, 36.04], [-8.33, 6.61, 35.31], [-3.0, 6.6, 35.31], [-0.34, 5.96, 35.3], [-5.67, 7.25, 35.3], [-9.29, 4.38, 34.52], [-6.87, 4.38, 34.36], [-10.02, 7.87, 33.98], [-4.7, 5.35, 33.98], [-7.85, 8.84, 33.6], [-5.43, 8.83, 33.41], [-6.4, 6.61, 32.67], [-1.08, 6.61, 32.67], [-9.06, 5.96, 32.67], [-3.74, 7.25, 32.67], [-7.36, 4.38, 31.93], [-10.26, 8.83, 31.74], [-8.09, 7.86, 31.37], [-8.09, 0.89, 31.37], [-5.92, 8.83, 31.0], [-8.84, 4.38, 30.79], [-4.46, 6.6, 30.03], [-9.78, 6.61, 30.01], [-7.13, 5.96, 30.04], [-7.13, 2.81, 30.05], [-5.42, 4.37, 29.33], [-8.31, 8.83, 29.17], [-6.16, 7.82, 28.76], [-0.86, 5.39, 28.71], [-9.33, 4.39, 28.37], [-6.9, 4.36, 28.19], [-7.84, 2.18, 27.31], [-7.83, 6.61, 27.35], [-5.19, 5.84, 27.48], [-10.48, 7.31, 27.33], [-8.68, 8.91, 26.8], [-6.31, 8.9, 26.73], [-3.13, 7.99, 38.98], [-3.12, 0.77, 38.98], [-1.06, 8.84, 38.7], [-4.03, 4.38, 38.5], [-4.9, 2.08, 38.05], [-10.22, 2.22, 38.05], [-2.3, 6.01, 37.93], [-2.3, 2.75, 37.92], [-0.63, 4.38, 37.16], [-3.52, 8.84, 36.86], [-1.29, 7.84, 36.6], [-1.29, 0.91, 36.6], [-4.47, 4.37, 36.18], [-2.06, 4.38, 36.04], [-3.0, 2.15, 35.31], [-8.33, 2.14, 35.31], [-5.67, 1.5, 35.3], [-0.34, 2.8, 35.3], [-3.97, 8.84, 34.52], [-1.55, 8.84, 34.36], [-4.7, 3.41, 33.98], [-10.02, 0.89, 33.98], [-2.53, 4.38, 33.6], [-0.11, 4.38, 33.41], [-1.07, 2.15, 32.67], [-6.4, 2.15, 32.67], [-3.74, 1.5, 32.67], [-9.06, 2.8, 32.67], [-2.03, 8.83, 31.92], [-4.94, 4.38, 31.75], [-2.76, 3.4, 31.37], [-2.76, 5.36, 31.36], [-0.6, 4.38, 30.97], [-3.5, 8.83, 30.8], [-9.78, 2.15, 30.03], [-4.46, 2.15, 30.06], [-1.8, 1.48, 30.04], [-1.8, 7.26, 30.02], [-0.09, 8.81, 29.28], [-3.0, 4.38, 29.17], [-0.85, 3.36, 28.75], [-6.16, 0.95, 28.8], [-3.99, 8.84, 28.45], [-1.56, 8.83, 28.13], [-2.58, 6.63, 27.23], [-2.54, 2.12, 27.34], [-10.49, 1.5, 27.49], [-5.19, 2.78, 27.52], [-3.46, 4.31, 26.83], [-1.13, 4.35, 26.62]], "relaxed_positions_A": [[-5.1, 1.58, 7.12], [-2.88, 1.58, 7.15], [-3.99, 2.24, 7.1], [-3.99, 3.52, 7.12], [-4.0, 8.27, 8.07], [-1.33, 3.58, 7.97], [-1.33, 8.02, 8.96], [-1.33, 6.72, 8.96], [-0.22, 6.09, 8.95], [-2.45, 6.09, 8.94], [-5.11, 2.82, 10.16], [-2.87, 2.82, 10.16], [-3.99, 2.18, 10.15], [-3.99, 0.89, 10.2], [-3.99, 5.2, 11.08], [-1.33, 0.74, 11.18], [-1.33, 5.34, 12.13], [-1.33, 6.64, 12.18], [-0.21, 7.28, 12.18], [-2.45, 7.28, 12.18], [-3.99, 2.28, 13.24], [-5.11, 1.63, 13.24], [-2.87, 1.63, 13.24], [-3.99, 3.58, 13.29], [-3.99, 8.17, 14.25], [-1.33, 3.71, 14.3], [-1.33, 8.04, 15.27], [-1.33, 6.74, 15.32], [-0.21, 6.09, 15.32], [-2.45, 6.09, 15.32], [-5.11, 2.82, 16.37], [-2.87, 2.82, 16.37], [-3.99, 2.18, 16.38], [-3.99, 0.88, 16.42], [-3.99, 5.21, 17.39], [-1.33, 0.75, 17.44], [-1.33, 5.34, 18.4], [-1.33, 6.64, 18.45], [-0.21, 7.28, 18.45], [-2.45, 7.28, 18.45], [-5.11, 1.63, 19.51], [-2.87, 1.63, 19.51], [-3.99, 2.28, 19.51], [-3.99, 3.57, 19.56], [-3.97, 8.15, 20.55], [-1.34, 3.71, 20.63], [-1.34, 8.02, 21.7], [-1.32, 6.73, 21.7], [-0.2, 6.09, 21.66], [-2.44, 6.08, 21.68], [-3.96, 2.22, 22.67], [-5.06, 2.9, 22.59], [-2.84, 2.83, 22.78], [-4.01, 0.93, 22.66], [-3.93, 5.2, 23.8], [-1.35, 0.66, 23.92], [-1.08, 5.24, 24.6], [-1.19, 6.47, 25.27], [-0.08, 7.27, 25.09], [-2.37, 7.13, 25.04], [-10.42, 1.58, 7.12], [-8.2, 1.58, 7.15], [-9.31, 2.24, 7.1], [-9.31, 3.52, 7.12], [-9.32, 8.27, 8.07], [-6.65, 3.58, 7.97], [-6.66, 8.02, 8.96], [-6.66, 6.72, 8.96], [-5.54, 6.09, 8.95], [-7.77, 6.09, 8.94], [-10.43, 2.82, 10.16], [-8.2, 2.82, 10.16], [-9.31, 2.18, 10.15], [-9.31, 0.89, 10.2], [-9.31, 5.2, 11.08], [-6.65, 0.74, 11.18], [-6.65, 5.34, 12.13], [-6.65, 6.64, 12.18], [-5.53, 7.28, 12.18], [-7.77, 7.28, 12.18], [-9.31, 2.28, 13.24], [-10.44, 1.63, 13.24], [-8.19, 1.63, 13.24], [-9.31, 3.58, 13.29], [-9.31, 8.17, 14.25], [-6.65, 3.71, 14.3], [-6.65, 8.04, 15.27], [-6.65, 6.74, 15.32], [-5.53, 6.09, 15.32], [-7.77, 6.09, 15.32], [-10.44, 2.82, 16.37], [-8.19, 2.82, 16.37], [-9.31, 2.18, 16.38], [-9.31, 0.88, 16.42], [-9.31, 5.21, 17.39], [-6.65, 0.75, 17.44], [-6.65, 5.34, 18.4], [-6.65, 6.64, 18.45], [-5.53, 7.28, 18.45], [-7.77, 7.28, 18.45], [-10.44, 1.63, 19.51], [-8.19, 1.63, 19.51], [-9.31, 2.28, 19.51], [-9.32, 3.57, 19.56], [-9.35, 8.15, 20.52], [-6.65, 3.75, 20.53], [-6.66, 8.01, 21.32], [-6.67, 6.74, 21.54], [-5.56, 6.12, 21.77], [-7.77, 6.07, 21.44], [-9.45, 2.24, 22.64], [-10.55, 2.87, 22.77], [-8.34, 2.91, 22.54], [-9.42, 0.95, 22.62], [-9.2, 5.24, 23.7], [-6.75, 0.87, 23.27], [-6.53, 5.94, 25.55], [-6.78, 7.21, 25.04], [-5.65, 7.99, 24.92], [-7.64, 7.3, 24.07], [-8.41, 3.6, 38.85], [-8.4, 5.31, 38.85], [-6.34, 4.45, 38.57], [-9.32, 8.91, 38.37], [-10.18, 6.61, 37.93], [-4.86, 6.75, 37.92], [-7.58, 1.62, 37.8], [-7.58, 7.28, 37.8], [-5.91, 8.91, 37.03], [-8.8, 4.45, 36.73], [-6.57, 3.46, 36.48], [-6.57, 5.44, 36.48], [-9.75, 8.91, 36.06], [-7.34, 8.91, 35.92], [-8.29, 6.69, 35.19], [-2.96, 6.67, 35.19], [-0.3, 6.03, 35.18], [-5.62, 7.33, 35.18], [-9.25, 4.45, 34.39], [-6.83, 4.45, 34.24], [-9.98, 7.94, 33.86], [-4.65, 5.42, 33.86], [-7.81, 8.91, 33.47], [-5.39, 8.91, 33.29], [-6.36, 6.68, 32.54], [-1.03, 6.68, 32.54], [-9.02, 6.03, 32.54], [-3.69, 7.33, 32.54], [-7.31, 4.46, 31.82], [-10.22, 8.91, 31.62], [-8.05, 7.93, 31.24], [-8.06, 0.97, 31.24], [-5.88, 8.91, 30.86], [-8.79, 4.46, 30.67], [-4.42, 6.68, 29.92], [-9.75, 6.68, 29.89], [-7.09, 6.03, 29.91], [-7.09, 2.88, 29.94], [-5.38, 4.44, 29.22], [-8.27, 8.91, 29.04], [-6.14, 7.86, 28.59], [-0.83, 5.49, 28.56], [-9.3, 4.48, 28.26], [-6.89, 4.42, 28.08], [-7.84, 2.29, 27.24], [-7.8, 6.69, 27.17], [-5.17, 5.87, 27.36], [-10.47, 7.42, 27.18], [-8.69, 9.05, 26.73], [-6.3, 8.97, 26.58], [-3.08, 8.06, 38.85], [-3.08, 0.85, 38.85], [-1.02, 8.91, 38.57], [-3.99, 4.45, 38.37], [-4.85, 2.15, 37.93], [-10.18, 2.29, 37.92], [-2.26, 6.08, 37.8], [-2.25, 2.82, 37.8], [-0.59, 4.45, 37.03], [-3.48, 8.91, 36.73], [-1.25, 7.92, 36.48], [-1.25, 0.98, 36.48], [-4.43, 4.45, 36.06], [-2.02, 4.45, 35.92], [-2.96, 2.23, 35.19], [-8.29, 2.22, 35.19], [-5.62, 1.57, 35.18], [-0.3, 2.87, 35.18], [-3.93, 8.91, 34.39], [-1.51, 8.91, 34.24], [-4.66, 3.48, 33.86], [-9.98, 0.96, 33.86], [-2.49, 4.45, 33.47], [-0.07, 4.45, 33.29], [-1.03, 2.22, 32.54], [-6.36, 2.22, 32.54], [-3.69, 1.57, 32.54], [-9.02, 2.87, 32.54], [-1.98, 8.91, 31.81], [-4.89, 4.46, 31.64], [-2.72, 3.48, 31.25], [-2.72, 5.43, 31.25], [-0.56, 4.46, 30.85], [-3.46, 8.91, 30.68], [-9.75, 2.23, 29.91], [-4.43, 2.22, 29.94], [-1.76, 1.57, 29.93], [-1.75, 7.34, 29.9], [-0.05, 8.91, 29.16], [-2.97, 4.46, 29.07], [-0.82, 3.43, 28.63], [-6.13, 1.05, 28.67], [-3.96, 8.91, 28.33], [-1.54, 8.91, 28.01], [-2.57, 6.7, 27.12], [-2.55, 2.19, 27.28], [-10.5, 1.62, 27.37], [-5.18, 2.85, 27.38], [-3.44, 4.41, 26.74], [-1.13, 4.41, 26.5]], "largest_force_eV_per_A": 0.228}, "run_times": ["structure search with the learned potential PET-MAD and D3 (220 atoms): 938 s on 16 vCPUs (AMD EPYC).", "r²SCAN+rVV10 potentials and edges of a bulk crystal in our DFT code (20 atoms): 6 s on 16 vCPUs (AMD EPYC).", "HSE06 band edges of a bulk crystal in our DFT code (20 atoms): 8 s on 16 vCPUs (AMD EPYC).", "r²SCAN+rVV10 relaxation of a slab in our DFT code, 7 runs (100 to 220 atoms): 68 to 2,035 s each on 16 vCPUs (AMD EPYC).", "r²SCAN+rVV10 single point of a slab in our DFT code, 3 runs (220 atoms): 235 to 365 s each on 60 vCPUs (AMD EPYC, Intel Xeon).", "r²SCAN+rVV10 single point of a slab in our DFT code, 4 runs (100 to 120 atoms): 63 to 120 s each on 16 vCPUs (AMD EPYC)."]}